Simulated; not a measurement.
{"property": "segregation of a dopant, solute or vacancy to a planar fault", "host": "GaAs", "host_structure": "zinc-blende", "fault": "intrinsic stacking fault on (1 1 1)", "guest": "Sn on a site of As, at a charge of −1", "series": ["Guests on sites of As at the intrinsic stacking fault on (1 1 1) in zinc-blende GaAs"], "definition": "A segregation energy is that of the cell with the guest at a site, less that with it at the reference, 12.7 Å from the fault's middle. A negative one means that the fault binds the guest. The cell has a uniform background of opposite charge, and no free carriers. The record is for this charge alone, which needn't be the stable one. The fault is polar: in r²SCAN an electron's potential energy steps by +0.002 eV across it, as the height rises towards the cation face. So a negative guest lies 0.002 eV higher anywhere above the fault, until free carriers screen the step. Its energies are shifted to count from the crystal on the other side, with the repeated cell's own field taken out. Every method takes r²SCAN's step, so they agree more than they otherwise would. ", "method": "r²SCAN in VASP 6.6.1, with plane waves and PAW, in a fixed periodic cell of 192 sites, in which the faults lie 26 Å apart and the guest 13.9 Å from its images. The learned potential PET-MAD, which knows no charge, relaxed 20 starts, with the guest or its neighbours pushed off each site. r²SCAN relaxed every atom, from each ideal site, shaken and without symmetry. It took the PAW files As, Ga and Sn_d, and our own optimiser moved the atoms. Any Bader charges are critic2's, on VASP's grid, and any moments are within the PAW spheres. The plane waves had a cutoff of 350 eV, with Gaussian smearing of 0.01 eV, and energies are taken to zero width. The k-mesh was 2×2×1, shifted off Γ. Each final structure was run with and without spin, unless it had closed shells and a gap of over 0.4 eV, and the lower state kept. HSE06 and PBEsol repeated the main sites as single points on r²SCAN's structures, at 350 and 350 eV. The structures were scaled by 1.002 for PBEsol, which brings the pure host to that functional's own volume. HSE06 began from r²SCAN's spin, at the one k-point (¼, ¼, ¼) and with a coarser grid for the orbitals, and its energies add r²SCAN's change from those to its own mesh and grid. There is no spin–orbit coupling, and no vibration or temperature. Neighbours are listed out to 3.00 Å, or to 1.22 times the nearest one's distance if that is more. The clean fault's and the perfect crystal's values are from smaller cells, with their own meshes and cutoffs. VASP's warning BRMIX is harmless where it comes from starting a charged cell with neutral atoms' densities.", "known_errors": "No segregation energy has been checked against a measurement. Wider or longer cells moved ten guests' energies by 0.003 eV (3%) on average, and at most by 0.019. A search with about three times the starts, and harder shakes, changed one of 32 cases drawn at random by over 0.01 eV: an interstitial H, by 0.08. None of those guests had a lone pair. Any checks and tests that are quoted were made in another program, our DFT code, on like cells. On 33 cases in semiconductors, the two programs' segregation energies differed on average by 0.005 eV (2%) in r²SCAN and 0.004 (2%) in HSE06, and at most by 0.04 of 1.5 eV.", "segregation_energy_on_the_site_nearest_the_fault's_middle_eV": {"r2SCAN": -0.015, "HSE06": -0.015, "PBEsol": -0.009}, "agreement": "A method is within 0.01 of zero, so the sign is unsure. They span 0.006, or 46% of their mean size.", "sites": [{"height_ang": -0.41, "segregation_energy_eV": {"r2SCAN": -0.015, "HSE06": -0.015, "PBEsol": -0.009}, "r2SCAN": {"without_the_guest": {"stacking": "hexagonal", "neighbours_ang": "3 Ga at 2.459, 1 Ga at 2.467"}, "neighbours_ang": "3 Ga at 2.535, 1 Ga at 2.542", "move_off_the_site_ang": 0.01, "bader_charge_e": -0.1, "gap_on_a_mesh_that_misses_the_band_edges_eV": 1.42}}, {"height_ang": 2.88, "segregation_energy_eV": {"r2SCAN": -0.013, "HSE06": -0.011, "PBEsol": -0.009}, "r2SCAN": {"without_the_guest": {"stacking": "hexagonal", "neighbours_ang": "3 Ga at 2.457, 1 Ga at 2.467"}, "neighbours_ang": "3 Ga at 2.532, 1 Ga at 2.543", "move_off_the_site_ang": 0.0, "bader_charge_e": -0.1, "gap_on_a_mesh_that_misses_the_band_edges_eV": 1.46}}, {"height_ang": -3.7, "segregation_energy_eV": {"r2SCAN": 0.0}, "r2SCAN": {"without_the_guest": {"stacking": "cubic", "neighbours_ang": "4 Ga at 2.457"}, "neighbours_ang": "4 Ga at 2.532", "move_off_the_site_ang": 0.01, "bader_charge_e": -0.1, "gap_on_a_mesh_that_misses_the_band_edges_eV": 1.45}}, {"height_ang": -10.25, "segregation_energy_eV": {"r2SCAN": -0.001}, "r2SCAN": {"without_the_guest": {"stacking": "cubic", "neighbours_ang": "4 Ga at 2.456"}, "neighbours_ang": "4 Ga at 2.531", "move_off_the_site_ang": 0.0, "bader_charge_e": -0.1, "gap_on_a_mesh_that_misses_the_band_edges_eV": 1.5}}, {"height_ang": 12.7, "role": "the reference", "stands_at_eV": 0.002, "r2SCAN": {"without_the_guest": {"stacking": "cubic", "neighbours_ang": "4 Ga at 2.456"}, "neighbours_ang": "4 Ga at 2.530", "move_off_the_site_ang": 0.0, "bader_charge_e": -0.1, "gap_on_a_mesh_that_misses_the_band_edges_eV": 1.5}}], "clean_fault_r2SCAN": {"energy_mJ_per_m2": 51.6, "expansion_along_the_normal_ang": 0.034, "volume_for_each_site_ang3": 22.84}, "perfect_crystal_r2SCAN": {"space_group": "F-43m (216)", "unstrained_cell_to_which_the_indices_refer": {"a_ang": 5.672, "b_ang": 5.672, "c_ang": 5.672, "alpha": 90.0, "beta": 90.0, "gamma": 90.0}, "bulk_modulus_at_fixed_shape_and_sites_GPa": 74, "unstrained_gap_on_its_own_denser_mesh_eV": 0.98}, "structures_r2SCAN": {"about": "The atoms are those nearest the guest, in Å from it, with z along the fault's normal.", "cell_ang": [[12.032, -6.947, 0.0], [0.0, 13.893, 0.0], [0.0, 0.0, 26.231]], "at_a_height_of_-0.41_ang": ["Sn 0.000 0.000 0.000", "Ga 2.067 1.192 0.857", "Ga 0.001 -2.386 0.857", "Ga -2.067 1.193 0.858", "Ga 0.002 -0.002 -2.542", "As -2.011 -3.518 0.018", "As -2.039 3.501 0.017", "As 2.042 3.501 0.017", "As -4.052 0.016 0.017", "As 4.054 0.016 0.017", "As 2.013 -3.518 0.017", "As -2.015 1.162 -3.331", "As 2.019 1.162 -3.331", "As 0.002 -2.331 -3.331", "As 0.002 -2.346 3.329", "As -2.031 1.174 3.330", "As 2.034 1.174 3.330", "Ga 0.002 0.001 4.087"], "at_the_reference": ["Sn 0.000 0.000 0.000", "Ga -2.066 -1.192 0.841", "Ga 0.001 2.386 0.841", "Ga 2.067 -1.192 0.841", "Ga -0.001 0.001 -2.533", "As 2.036 -3.501 0.006", "As -2.036 -3.501 0.007", "As -4.050 -0.011 0.007", "As -2.014 3.514 0.007", "As 2.015 3.515 0.007", "As 4.051 -0.012 0.006", "As -2.035 -1.176 3.302", "As 2.017 1.165 -3.319", "As 0.002 2.352 3.302", "As 2.038 -1.176 3.302", "As -0.001 -2.329 -3.319", "As -2.018 1.166 -3.319"]}, "run_times": ["r²SCAN relaxation of the perfect crystal, in VASP (2 atoms): 119 s on 16 vCPUs (AMD EPYC).", "r²SCAN relaxation of a fault, with single points of it and of the perfect crystal, in VASP, 2 runs (16 to 28 atoms): 490 to 1,175 s each on 32 vCPUs (AMD EPYC).", "a search of a guest's sites and forms on the learned potential PET-MAD (192 atoms): 81 s on 16 vCPUs (AMD EPYC).", "r²SCAN runs of the wide cell without a guest, in VASP, 2 runs (192 atoms): 627 to 1,644 s each on 32 vCPUs (AMD EPYC).", "r²SCAN relaxation and single point of a guest at one site, in VASP, 5 runs (192 atoms): 1,170 to 2,329 s each on 32 vCPUs (AMD EPYC, Intel Xeon).", "HSE06 single points on r²SCAN's structures, in VASP, 3 runs (192 atoms): 2,467 to 3,422 s each on 32 vCPUs (AMD EPYC).", "PBEsol search for the perfect crystal's volume, in VASP (2 atoms): 22 s on 16 vCPUs (Intel Xeon).", "PBEsol single points on r²SCAN's structures, in VASP, 3 runs (192 atoms): 184 to 312 s each on 32 vCPUs (AMD EPYC)."]}